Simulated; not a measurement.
{"material": "Ia-3 In₂O₃(110) on F-43m SiC(110)", "family": "junctions of semiconductors and insulators", "design": {"substrate": "SiC", "film": "In2O3", "fit": 1}, "method": "One abrupt interface between two stoichiometric slabs in vacuum, at 0 K, with the film strained to the substrate. Indices are on the axes of each space group's standard setting. Each crystal was relaxed beforehand in r²SCAN+rVV10 in VASP. The learned potential PET-MAD ranked its faces and endings, and with D3 chose the arrangement, and but for magnetic metals and some other magnets set the film's thinning and inner displacements and each slab's far face, which DFT holds as they are. r²SCAN+rVV10 in our DFT code (PAW, 480 eV, dipole correction) relaxed up to 6 Å on each side of the interface, and the same atoms of each slab alone, for up to three pairs of endings. The values are those of the pair with the highest work of separation less the cost of its two cuts, which is the potential's less what the bare slabs gain in DFT. Band edges are those of the unstrained bulk crystals in HSE06, plus any spin–orbit shift from r²SCAN in VASP, lined up by the atoms' potentials in each slab's middle, and followed to the interface along any field there.", "check_against_measurements": {"summary": "The valence offsets were compared with published measurements on 103 pairs, whatever face was measured, and the conduction offsets on 40, many of them derived from measured gaps. They were 0.91 and 0.93 eV off (root mean square). Half of the valence offsets were within 0.38 eV, but 19 missed by over 1 eV, and the worst by 3.9 eV. Sorted afterwards, those with a face that is said to be made neutral by a partly filled plane, or with a warning of a field, did no better than predicting no change, and those with a gap of over 6 eV were about 1.2 eV off. The work and the dipole are unchecked. About a fifth of the library was added after this comparison: most of its magnets, ordered alloys and semimetals, every crystal of over 24 atoms, and those with Pr, Nd or a noble gas.", "properties": {"valence offset": {"bar": "missed, with a mean error in a change of 0.92 eV, against a bar of 0.35 and 1.76 for predicting no change", "least_change_taken_as_resolved": "0.95 eV"}, "conduction offset": {"bar": "missed, with a mean error in a change of 0.70 eV, against a bar of 0.35 and 1.42 for predicting no change", "least_change_taken_as_resolved": "0.95 eV"}}}, "known_limit": "Our DFT code often warns that a k-mesh, which is shifted off Γ, lacks the crystal's symmetry. For 107 bulk crystals with that warning, the HSE06 gaps were within 0.1 eV of VASP's. Its effect on the slabs is untested.", "warnings": ["Only those faces of In₂O₃ that have small cells were tried, so it may have one of lower energy.", "Nothing tests how far the two crystals would react in time, or whether this interface could be grown. Other faces, endings or oxygen contents can give very different values."], "caution": "Some of these results are doubtful; see the notes after them.", "substrate": {"formula": "SiC", "space_group": "F-43m", "lattice_lengths_A": [4.35, 4.35, 4.35], "face": "(110)", "cells_in_the_ending": 1, "outer_planes_before_relaxing": "SiC, SiC at 1.5 Å", "on_the_relaxed_bare_face": "each element's outermost atom lies at a depth of 0.0 Å for C and 0.2 Å for Si", "hse06_gap_eV": 2.22, "r2scan_rvv10_gap_without_spin_orbit_coupling_eV": 1.68, "spin_orbit_coupling_included": false, "bare_ionisation_energy_eV": 6.72, "bare_electron_affinity_eV": 4.49}, "film": {"formula": "In2O3", "space_group": "Ia-3", "lattice_lengths_A": [10.15, 10.15, 10.15], "face": "(110)", "cells_in_the_ending": 1, "outer_planes_before_relaxing": "InO₃, In₃O₂ at 0.4 Å, O at 0.6 Å, In₃O₃ at 2.0 Å", "on_the_relaxed_bare_face": "each element's outermost atom lies at a depth of 0.0 Å for O and 0.4 Å for In", "note": "The lattice lengths are the unstrained crystal's, and the bare levels the strained film's.", "hse06_gap_eV": 2.6, "r2scan_rvv10_gap_without_spin_orbit_coupling_eV": 1.61, "spin_orbit_coupling_included": true, "bare_ionisation_energy_eV": 7.21, "bare_electron_affinity_eV": 4.61}, "fit": "1 cell of In₂O₃(110) on 6 of SiC(110), with [1-11] along [1-1-4], in 80.3 Å² and 264 atoms; the film is strained by +5.0% and +5.0% in the plane and −4.0% along its normal", "values": {"valence_offset_eV": -1.87, "conduction_offset_eV": -1.49, "work_of_separation_J_per_m2": 3.07, "shortest_distance_across_A": 1.48, "interface_dipole_eV": -1.37, "alignment": "staggered (type II), with the lower conduction edge in In₂O₃ and the higher valence edge in SiC"}, "standard_errors": {"work_of_separation_J_per_m2": 0.01, "valence_offset_eV": 0.1, "conduction_offset_eV": 0.1, "interface_dipole_eV": 0.08, "shortest_distance_across_A": 0.01}, "definitions": {"valence_offset_eV": "The film's valence edge less the substrate's.", "conduction_offset_eV": "The film's conduction edge less the substrate's.", "work_of_separation_J_per_m2": "The energy to part the interface into two relaxed slabs, with the film still strained.", "shortest_distance_across_A": "The shortest distance between an atom of the substrate and one of the film.", "interface_dipole_eV": "How far joining raises the film's levels against the substrate's, from where a common vacuum level puts them.", "standard_errors": "Rough allowances for tied endings, a field in a slab, charge in r²SCAN's bands or a semimetal's gap on the k-mesh. They aren't statistical, and leave out the method's own error."}, "search": ["the learned potential PET-MAD, with D3's dispersion, relaxed 64 placings of 2 pairs of endings, and has a work of separation of 2.95 J/m² for this one", "SiC ends, before relaxing and in one cell of its face, in SiC, SiC at 1.5 Å", "In₂O₃ ends, before relaxing and in one cell of its face, in InO₃, In₃O₂ at 0.4 Å, O at 0.6 Å, In₃O₃ at 2.0 Å"], "other_endings": ["in the same DFT with In₂O₃ ending in In₃O₃, InO₃ at 0.4 Å, InO₃ at 1.8 Å, In₃O₂ at 2.1 Å, which ranks 0.02 J/m² behind: valence offset −1.70 eV, conduction offset −1.32 eV, dipole −1.25 eV and work of separation 3.05 J/m², with a bare ionisation energy of 7.16 eV for In₂O₃ and O–C nearest across (its joined cell's furthest atom, of O, moved 1.59 Å; less sure, for a field in a slab, next to no gap in the joined cell, states deep in a bare slab's gap and a rearranged joined cell)", "another pair of endings ties with the first, in this ranking or in the potential's alone, so its values could have come first"], "bonding": "shortest distance across 1.48 Å (O–C, the film's atom first); contacts within 1.17 times their covalent radii and 0.7 Å of both atoms' shortest: O–C 1.2 per nm² at 1.48 Å, O–Si 6.2 per nm² at 1.64–1.70 Å, In–C 5.0 per nm² at 2.11–2.25 Å, In–Si 1.2 per nm² at 2.51 Å", "structure": {"cell_A": [[3.076, 8.701, 0.0], [-9.228, 0.0, 0.0], [0.0, 0.0, 51.2]], "symbols": "Si C Si C Si C Si C Si C Si C Si C Si C Si C Si C Si C Si C Si C Si C Si C Si C Si C Si C Si C Si C Si C Si C Si C Si C Si C Si C Si C Si C Si C Si C Si C Si C Si C Si C Si C Si C Si C Si C Si C Si C Si C Si C Si C Si C Si C Si C Si C Si C Si C Si C Si C Si C Si C Si C Si C Si C Si C Si C Si C Si C Si C Si C Si C Si C Si C Si C Si C Si C Si C Si C Si C Si C In O O O In In O O O In O O In O In In O In O O In O O O In In O O O In O O In O In In O In O O In O O O In In O O O In O O In O In In O In O O In O O O In In O O O In O O In O In In O In O O In O O O In In O O O In O O In O In In O In O O In O O O In In O O O In O O In O In In O In O O", "substrate_atoms": 144, "positions_from_the_learned_potential_A": [[-4.62, 1.95, 7.03], [-6.15, 1.13, 6.79], [-6.15, 0.0, 8.26], [-4.62, 3.29, 8.3], [-4.62, 2.17, 9.87], [-6.15, 1.08, 9.84], [-6.15, 0.0, 11.38], [-4.62, 3.27, 11.39], [-4.61, 2.18, 12.92], [-6.15, 1.09, 12.92], [-6.15, 0.0, 14.46], [-4.61, 3.26, 14.46], [-4.61, 2.18, 16.0], [-6.15, 1.09, 16.0], [-6.15, 0.0, 17.53], [-4.61, 3.26, 17.53], [-4.62, 2.17, 19.09], [-6.15, 1.07, 19.07], [-3.05, 8.66, 20.59], [-4.62, 3.25, 20.63], [-4.59, 2.15, 22.18], [-6.12, 1.05, 22.1], [-3.08, 8.64, 23.58], [-4.58, 3.33, 23.63], [-4.62, 6.3, 7.03], [-6.15, 5.48, 6.79], [-6.15, 4.35, 8.26], [-4.62, 7.64, 8.3], [-4.62, 6.52, 9.87], [-6.15, 5.43, 9.84], [-6.15, 4.35, 11.38], [-4.62, 7.62, 11.39], [-4.61, 6.53, 12.92], [-6.15, 5.44, 12.92], [-6.15, 4.35, 14.46], [-4.61, 7.61, 14.46], [-4.61, 6.53, 16.0], [-6.15, 5.44, 16.0], [-6.15, 4.35, 17.53], [-4.61, 7.61, 17.53], [-4.62, 6.51, 19.07], [-6.16, 5.43, 19.08], [-6.16, 4.35, 20.64], [-4.62, 7.6, 20.63], [-4.63, 6.5, 22.18], [-6.16, 5.42, 22.22], [-6.17, 4.24, 23.7], [-4.68, 7.66, 23.68], [-1.54, 1.95, 7.03], [-3.08, 1.13, 6.79], [-3.08, 0.0, 8.26], [-1.54, 3.29, 8.3], [-1.54, 2.17, 9.87], [-3.08, 1.08, 9.84], [-3.08, 0.0, 11.38], [-1.54, 3.27, 11.39], [-1.54, 2.18, 12.92], [-3.08, 1.09, 12.92], [-3.08, 0.0, 14.46], [-1.54, 3.26, 14.46], [-1.54, 2.18, 16.0], [-3.08, 1.09, 16.0], [-3.08, 0.0, 17.53], [-1.54, 3.26, 17.53], [-1.54, 2.18, 19.08], [-3.07, 1.09, 19.08], [-3.06, 0.0, 20.62], [-1.55, 3.26, 20.61], [-1.52, 2.2, 22.2], [-3.06, 1.09, 22.17], [-3.11, 0.01, 23.71], [-1.5, 3.28, 23.66], [-1.54, 6.3, 7.03], [-3.08, 5.48, 6.79], [-3.08, 4.35, 8.26], [-1.54, 7.64, 8.3], [-1.54, 6.52, 9.87], [-3.08, 5.43, 9.84], [-3.08, 4.35, 11.38], [-1.54, 7.62, 11.39], [-1.54, 6.53, 12.92], [-3.08, 5.44, 12.92], [-3.08, 4.35, 14.46], [-1.54, 7.61, 14.46], [-1.54, 6.53, 16.0], [-3.08, 5.44, 16.0], [-3.08, 4.35, 17.53], [-1.54, 7.61, 17.53], [-1.53, 6.51, 19.07], [-3.08, 5.43, 19.07], [-3.08, 4.34, 20.6], [-1.51, 7.6, 20.59], [-1.5, 6.48, 22.11], [-3.07, 5.46, 22.1], [-2.98, 4.3, 23.56], [-1.55, 7.62, 23.59], [-7.69, 1.95, 7.03], [-0.0, 1.13, 6.79], [-0.0, 0.0, 8.26], [-7.69, 3.29, 8.3], [-7.69, 2.17, 9.87], [-0.0, 1.08, 9.84], [-0.0, 0.0, 11.38], [-7.69, 3.27, 11.39], [-7.69, 2.18, 12.92], [0.0, 1.09, 12.92], [-9.23, 0.0, 14.46], [-7.69, 3.26, 14.46], [-7.69, 2.18, 16.0], [0.0, 1.09, 16.0], [-9.23, 0.0, 17.53], [-7.69, 3.26, 17.53], [-7.69, 2.17, 19.06], [-0.0, 1.09, 19.06], [3.06, 8.69, 20.59], [-7.69, 3.26, 20.59], [-7.66, 2.15, 22.1], [0.01, 1.13, 22.07], [-0.05, 0.08, 23.57], [-7.6, 3.14, 23.62], [1.53, 6.3, 7.03], [-0.0, 5.48, 6.79], [-0.0, 4.35, 8.26], [1.54, 7.64, 8.3], [1.54, 6.52, 9.87], [-0.0, 5.43, 9.84], [-0.0, 4.35, 11.38], [1.54, 7.62, 11.39], [1.54, 6.53, 12.92], [0.0, 5.44, 12.92], [0.0, 4.35, 14.46], [1.54, 7.61, 14.46], [1.54, 6.53, 16.0], [0.0, 5.44, 16.0], [0.0, 4.35, 17.53], [1.54, 7.61, 17.53], [1.54, 6.52, 19.08], [-0.0, 5.44, 19.07], [-0.01, 4.34, 20.62], [1.53, 7.61, 20.6], [1.52, 6.51, 22.16], [0.03, 5.39, 22.2], [0.11, 4.13, 23.77], [1.53, 7.72, 23.57], [-4.47, 0.13, 44.09], [0.25, 4.27, 44.29], [-6.4, 6.94, 44.41], [-2.07, 6.76, 44.19], [-4.22, 6.94, 44.05], [-1.22, 2.74, 44.1], [-4.68, 4.86, 44.09], [-6.52, 0.4, 44.14], [-3.27, 1.96, 44.14], [-6.84, 4.85, 43.96], [-0.33, 1.27, 42.93], [-0.03, 7.99, 42.77], [-0.71, 5.74, 42.85], [-6.29, 3.1, 42.63], [2.15, 7.83, 42.59], [-4.06, 3.45, 42.64], [-1.84, 3.85, 42.43], [-7.36, 1.18, 42.36], [-4.91, 7.7, 42.15], [1.47, 5.68, 42.21], [-1.17, 2.18, 41.01], [-4.63, 4.83, 40.99], [-1.58, 6.47, 41.01], [-3.46, 2.09, 40.94], [-0.74, 8.63, 40.79], [-6.86, 4.24, 40.83], [-5.96, 0.32, 40.77], [-1.49, 0.02, 40.66], [-8.21, 2.31, 40.68], [-3.75, 6.86, 40.6], [1.3, 5.48, 39.43], [-1.49, 3.47, 39.37], [-3.81, 3.64, 39.34], [-5.08, 7.95, 39.18], [-7.08, 1.28, 39.12], [-0.93, 5.63, 39.12], [-6.01, 3.31, 39.06], [1.95, 7.61, 38.89], [-0.37, 7.78, 38.86], [-3.16, 5.77, 38.81], [-7.33, 4.39, 37.6], [-5.98, 0.24, 37.56], [-3.44, 2.56, 37.56], [-8.18, 2.25, 37.47], [-1.12, 2.62, 37.4], [-4.23, 7.02, 37.4], [-1.49, 0.46, 37.32], [-0.28, 4.79, 37.22], [-6.48, 6.41, 37.23], [-3.79, 0.36, 37.18], [-3.4, 5.6, 35.98], [-6.23, 3.64, 35.93], [-6.83, 1.39, 35.9], [-0.12, 7.46, 35.73], [-4.01, 3.45, 35.67], [2.15, 7.8, 35.67], [-4.82, 8.14, 35.61], [-1.18, 5.51, 35.45], [-1.79, 3.26, 35.42], [-4.61, 1.3, 35.36], [-4.23, 6.54, 34.16], [-1.54, 0.49, 34.11], [-7.74, 2.11, 34.12], [-6.53, 6.44, 34.02], [-6.9, 4.28, 33.95], [-0.71, 8.58, 33.95], [0.16, 4.65, 33.88], [-4.58, 4.34, 33.77], [-2.03, 6.66, 33.79], [-0.69, 2.51, 33.74], [-4.86, 1.13, 32.54], [-4.57, 7.82, 32.48], [2.34, 7.99, 32.45], [-2.0, 3.6, 32.29], [-0.93, 5.63, 32.23], [-7.09, 1.28, 32.23], [0.14, 7.66, 32.17], [-4.2, 3.26, 32.0], [-6.52, 3.43, 31.97], [-0.09, 1.42, 31.92], [-4.25, 0.04, 30.71], [0.17, 4.59, 30.67], [-6.51, 6.91, 30.67], [-2.03, 6.6, 30.58], [-4.19, 6.97, 30.5], [-1.16, 2.67, 30.5], [-4.56, 4.81, 30.43], [-6.43, 0.44, 30.33], [-3.4, 2.06, 30.34], [-6.86, 4.71, 30.29], [-0.36, 1.19, 28.89], [-0.12, 7.98, 29.05], [-0.71, 5.76, 29.01], [-6.39, 3.15, 28.91], [2.12, 7.77, 28.85], [-3.81, 3.53, 28.87], [-1.74, 3.96, 28.82], [-7.37, 1.2, 28.61], [-4.86, 7.52, 28.46], [1.46, 5.67, 28.32], [-1.01, 1.64, 26.76], [-4.59, 4.58, 27.22], [-1.77, 6.71, 27.19], [-3.07, 2.07, 27.33], [-3.95, 0.08, 27.18], [-7.01, 4.18, 27.13], [-6.0, 0.61, 27.06], [1.5, 8.2, 26.87], [-8.22, 2.46, 26.88], [-3.91, 6.61, 26.85], [0.3, 5.02, 25.2], [-3.01, 5.08, 25.05], [-4.0, 3.01, 25.7], [-0.0, 0.86, 25.01], [-7.15, 1.51, 25.3], [-1.33, 6.27, 25.22], [-6.26, 4.93, 25.24], [2.11, 6.85, 25.43], [-3.34, 0.74, 25.16], [-4.91, 7.13, 25.05]], "relaxed_positions_A": [[-4.62, 1.95, 7.03], [-6.15, 1.13, 6.79], [-6.15, 0.0, 8.26], [-4.62, 3.29, 8.3], [-4.62, 2.17, 9.87], [-6.15, 1.08, 9.84], [-6.15, 0.0, 11.38], [-4.62, 3.27, 11.39], [-4.61, 2.18, 12.92], [-6.15, 1.09, 12.92], [-6.15, 0.0, 14.46], [-4.61, 3.26, 14.46], [-4.61, 2.18, 16.0], [-6.15, 1.09, 16.0], [-6.15, 0.0, 17.53], [-4.61, 3.26, 17.53], [-4.62, 2.18, 19.08], [-6.16, 1.08, 19.07], [-3.08, 8.68, 20.6], [-4.63, 3.27, 20.63], [-4.62, 2.17, 22.18], [-6.16, 1.08, 22.11], [-3.1, 8.66, 23.61], [-4.6, 3.31, 23.69], [-4.62, 6.3, 7.03], [-6.15, 5.48, 6.79], [-6.15, 4.35, 8.26], [-4.62, 7.64, 8.3], [-4.62, 6.52, 9.87], [-6.15, 5.43, 9.84], [-6.15, 4.35, 11.38], [-4.62, 7.62, 11.39], [-4.61, 6.53, 12.92], [-6.15, 5.44, 12.92], [-6.15, 4.35, 14.46], [-4.61, 7.61, 14.46], [-4.61, 6.53, 16.0], [-6.15, 5.44, 16.0], [-6.15, 4.35, 17.53], [-4.61, 7.61, 17.53], [-4.62, 6.53, 19.09], [-6.16, 5.44, 19.09], [-6.17, 4.35, 20.64], [-4.63, 7.61, 20.65], [-4.65, 6.5, 22.2], [-6.18, 5.43, 22.23], [-6.18, 4.25, 23.72], [-4.72, 7.68, 23.72], [-1.54, 1.95, 7.03], [-3.08, 1.13, 6.79], [-3.08, 0.0, 8.26], [-1.54, 3.29, 8.3], [-1.54, 2.17, 9.87], [-3.08, 1.08, 9.84], [-3.08, 0.0, 11.38], [-1.54, 3.27, 11.39], [-1.54, 2.18, 12.92], [-3.08, 1.09, 12.92], [-3.08, 0.0, 14.46], [-1.54, 3.26, 14.46], [-1.54, 2.18, 16.0], [-3.08, 1.09, 16.0], [-3.08, 0.0, 17.53], [-1.54, 3.26, 17.53], [-1.54, 2.18, 19.08], [-3.08, 1.09, 19.08], [-3.08, 0.0, 20.62], [-1.56, 3.28, 20.6], [-1.55, 2.22, 22.18], [-3.09, 1.12, 22.17], [-3.12, -0.01, 23.66], [-1.53, 3.32, 23.66], [-1.54, 6.3, 7.03], [-3.08, 5.48, 6.79], [-3.08, 4.35, 8.26], [-1.54, 7.64, 8.3], [-1.54, 6.52, 9.87], [-3.08, 5.43, 9.84], [-3.08, 4.35, 11.38], [-1.54, 7.62, 11.39], [-1.54, 6.53, 12.92], [-3.08, 5.44, 12.92], [-3.08, 4.35, 14.46], [-1.54, 7.61, 14.46], [-1.54, 6.53, 16.0], [-3.08, 5.44, 16.0], [-3.08, 4.35, 17.53], [-1.54, 7.61, 17.53], [-1.54, 6.52, 19.06], [-3.09, 5.44, 19.07], [-3.09, 4.35, 20.62], [-1.54, 7.6, 20.59], [-1.55, 6.49, 22.11], [-3.1, 5.45, 22.16], [-3.04, 4.32, 23.67], [-1.56, 7.65, 23.57], [-7.69, 1.95, 7.03], [-0.0, 1.13, 6.79], [-0.0, 0.0, 8.26], [-7.69, 3.29, 8.3], [-7.69, 2.17, 9.87], [-0.0, 1.08, 9.84], [-0.0, 0.0, 11.38], [-7.69, 3.27, 11.39], [-7.69, 2.18, 12.92], [0.0, 1.09, 12.92], [-9.23, 0.0, 14.46], [-7.69, 3.26, 14.46], [-7.69, 2.18, 16.0], [0.0, 1.09, 16.0], [-9.23, 0.0, 17.53], [-7.69, 3.26, 17.53], [-7.7, 2.18, 19.06], [-0.01, 1.09, 19.06], [3.06, 8.7, 20.6], [-7.7, 3.27, 20.58], [-7.69, 2.18, 22.09], [-0.02, 1.14, 22.08], [-0.09, 0.11, 23.58], [-7.65, 3.2, 23.61], [1.53, 6.3, 7.03], [-0.0, 5.48, 6.79], [-0.0, 4.35, 8.26], [1.54, 7.64, 8.3], [1.54, 6.52, 9.87], [-0.0, 5.43, 9.84], [-0.0, 4.35, 11.38], [1.54, 7.62, 11.39], [1.54, 6.53, 12.92], [0.0, 5.44, 12.92], [0.0, 4.35, 14.46], [1.54, 7.61, 14.46], [1.54, 6.53, 16.0], [0.0, 5.44, 16.0], [0.0, 4.35, 17.53], [1.54, 7.61, 17.53], [1.53, 6.52, 19.07], [-0.0, 5.44, 19.07], [-0.01, 4.35, 20.63], [1.53, 7.61, 20.6], [1.52, 6.52, 22.15], [0.0, 5.42, 22.2], [0.06, 4.2, 23.74], [1.5, 7.72, 23.57], [-4.3, 0.09, 44.09], [0.42, 4.22, 44.29], [-6.23, 6.9, 44.41], [-1.9, 6.72, 44.18], [-4.05, 6.9, 44.05], [-1.05, 2.7, 44.1], [-4.51, 4.81, 44.09], [-6.35, 0.35, 44.13], [-3.1, 1.91, 44.14], [-6.67, 4.8, 43.96], [-0.16, 1.22, 42.93], [0.14, 7.94, 42.76], [-0.54, 5.7, 42.85], [-6.12, 3.05, 42.62], [2.32, 7.78, 42.59], [-3.89, 3.4, 42.64], [-1.67, 3.81, 42.43], [-7.19, 1.14, 42.36], [-4.74, 7.65, 42.15], [1.64, 5.64, 42.21], [-1.0, 2.13, 41.01], [-4.46, 4.78, 40.99], [-1.41, 6.42, 41.0], [-3.29, 2.04, 40.94], [-0.57, 8.58, 40.79], [-6.69, 4.19, 40.83], [-5.79, 0.28, 40.76], [-1.32, -0.02, 40.66], [-8.04, 2.26, 40.68], [-3.58, 6.81, 40.6], [1.47, 5.43, 39.42], [-1.32, 3.42, 39.37], [-3.64, 3.59, 39.33], [-4.91, 7.9, 39.17], [-6.91, 1.23, 39.12], [-0.76, 5.58, 39.12], [-5.84, 3.26, 39.06], [2.12, 7.56, 38.89], [-0.2, 7.74, 38.86], [-3.0, 5.72, 38.81], [-7.16, 4.34, 37.6], [-5.81, 0.19, 37.56], [-3.27, 2.51, 37.56], [-8.01, 2.2, 37.47], [-0.95, 2.57, 37.39], [-4.06, 6.97, 37.39], [-1.32, 0.41, 37.31], [-0.11, 4.75, 37.22], [-6.31, 6.37, 37.22], [-3.62, 0.31, 37.18], [-3.23, 5.56, 35.98], [-6.06, 3.6, 35.92], [-6.66, 1.35, 35.89], [0.05, 7.41, 35.73], [-3.84, 3.4, 35.67], [2.31, 7.75, 35.67], [-4.65, 8.09, 35.61], [-1.01, 5.46, 35.45], [-1.62, 3.21, 35.41], [-4.45, 1.25, 35.36], [-4.06, 6.49, 34.16], [-1.37, 0.44, 34.11], [-7.57, 2.06, 34.12], [-6.36, 6.39, 34.02], [-6.73, 4.23, 33.95], [-0.54, 8.53, 33.95], [0.33, 4.6, 33.87], [-4.41, 4.29, 33.77], [-1.86, 6.62, 33.78], [-0.52, 2.46, 33.74], [-4.69, 1.08, 32.53], [-4.4, 7.77, 32.48], [2.51, 7.94, 32.44], [-1.83, 3.55, 32.28], [-0.76, 5.58, 32.22], [-6.92, 1.23, 32.22], [0.31, 7.61, 32.17], [-4.04, 3.21, 32.0], [-6.35, 3.39, 31.97], [0.08, 1.37, 31.92], [-4.08, -0.01, 30.71], [0.34, 4.54, 30.67], [-6.34, 6.86, 30.67], [-1.86, 6.55, 30.57], [-4.02, 6.92, 30.5], [-0.99, 2.62, 30.5], [-4.4, 4.76, 30.42], [-6.26, 0.4, 30.33], [-3.23, 2.02, 30.33], [-6.7, 4.66, 30.29], [-0.18, 1.13, 28.93], [0.09, 7.88, 29.11], [-0.58, 5.72, 29.0], [-6.27, 3.06, 29.01], [2.31, 7.72, 28.83], [-3.67, 3.43, 28.84], [-1.59, 3.9, 28.83], [-7.11, 1.12, 28.54], [-4.65, 7.49, 28.37], [1.62, 5.63, 28.33], [-0.86, 1.66, 26.86], [-4.6, 4.38, 27.23], [-1.74, 6.75, 27.24], [-2.86, 2.06, 27.3], [-3.68, 0.0, 27.27], [-6.77, 4.07, 27.22], [-5.45, 1.17, 27.08], [1.59, 8.17, 26.91], [-8.06, 2.41, 26.94], [-3.94, 6.32, 26.74], [0.26, 5.11, 25.16], [-3.02, 5.15, 25.12], [-4.17, 2.54, 25.69], [-0.05, 0.95, 25.0], [-7.23, 1.62, 25.16], [-1.34, 6.36, 25.23], [-6.31, 4.9, 25.29], [2.01, 6.79, 25.4], [-3.27, 0.66, 25.16], [-4.97, 7.18, 25.1]], "largest_force_eV_per_A": 0.065}, "notes_on_the_results": {"warnings": ["Alone, the slab of SiC has states deep in its gap, as a face that isn't fully reconstructed does. Its bare levels, the dipole and the work may therefore be far from a real surface's, and so may the line-up where the crystals hardly bond.", "The slab of In₂O₃ carries a field, by which its levels are put 0.36 eV lower at the interface than in its middle. The values are less sure for that.", "The joined cell has next to no gap in r²SCAN, so the offsets depend on how the states there are filled.", "The joined cell has rearranged, moving an atom of O in In₂O₃ by 2.5 Å, and another search could end elsewhere."]}, "run_times": ["structure search with the learned potential PET-MAD and D3 (264 atoms): 1,489 s on 16 vCPUs (AMD EPYC).", "r²SCAN+rVV10 potentials and edges of a bulk crystal in our DFT code, 2 runs (2 to 40 atoms): 6 to 42 s each on 16 vCPUs (Intel Xeon).", "HSE06 band edges of a bulk crystal in our DFT code (2 atoms): 8 s on 16 vCPUs (Intel Xeon).", "HSE06 band edges of a bulk crystal in our DFT code (40 atoms): 15 s on 60 vCPUs (AMD EPYC).", "r²SCAN+rVV10 relaxation of a slab in our DFT code, 5 runs (120 to 264 atoms): 49 to 592 s each on 16 vCPUs (AMD EPYC).", "r²SCAN+rVV10 single point of a slab in our DFT code, 2 runs (264 atoms): 303 to 515 s each on 60 vCPUs (AMD EPYC).", "r²SCAN+rVV10 single point of a slab in our DFT code, 3 runs (120 to 144 atoms): 76 to 121 s each on 16 vCPUs (AMD EPYC)."]}